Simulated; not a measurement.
{"title": "Ordered monolayers of R–COOH (R = 1H,1H,2H,2H-perfluorohexyl) on bare TiN(100)", "method": "Plane-wave PAW DFT in VASP 6.6.1, at 0 K with no vibrations. rev-vdW-DF2 relaxed the structures, and r²SCAN+rVV10, optB88-vdW and BEEF-vdW are single points on those. The three vdW-DFs use VASP's recommended PAW datasets at 500 eV, and r²SCAN+rVV10 harder ones at 600 eV. The single points have real-space projectors, a dipole correction and on a metal a finer mesh of k-points than the relaxations. Smearing is Gaussian, of 0.15 eV on a metal and otherwise 0.03, and energies are extrapolated to none. At each density, rigid molecules with extended chains were packed from random starts, the learned potential PET-MAD-S with D3 relaxed and varied the best of those, and DFT relaxed the lowest few. The free molecule is the lowest of up to four conformers, with its chain extended.", "known_errors": "This kind of calculation missed our marks against measured monolayers, each of which was compared at its measured density, or else at the one with the lowest energy per molecule. For 33 layers the change of work function was off by 0.5 to 0.6 eV (69 to 87%, by the functional), mostly too negative, which is about as poor as guessing one value. Only 8 of those were measured from a clean face, and there rev-vdW-DF2 was off by 0.4 eV (56%). The tilts of 22 were off by 23° (109%), mostly too large. The thicknesses of 13 were off by 18%, and the densities of 18 by 19%, both mostly too small. The energies are unchecked. A second, harder search of 55 random layers found a packing over 0.1 eV lower for 3 of them, by up to 0.3 eV (16%). It moved their changes of work function, which depend strongly on the packing, by about 0.14 eV (12%) on average, and by up to 1.6 eV. Finer k-points moved 16 layers' energies by at most 0.02 eV (0.3% on average). The layer is a perfect crystal with at most three molecules in its cell, on a flat face. So small a cell can space the heads unevenly, which overstates a layer's crowding. A real layer has disordered chains, domains and pinholes, and may rebuild the face, as thiolates do on Cu, Ag and Au by binding adatoms. The search started from the stated form of the head, with acidic protons free to move, so another form may be lower. No barrier to forming the layer, or to its falling apart, was calculated. The energies leave out the entropy that a gas loses on binding, and any solvent, so they don't by themselves say which density forms. ", "face": {"name": "bare TiN(100)", "made": "The slab was cut from the bulk crystal, with 4 atomic layers. The lowest 2 are held at the bulk's places. It keeps the lattice constants of r²SCAN+rVV10, and was relaxed again in each layer's own cell."}, "molecule": {"formula": "C₇H₅F₉O₂", "smiles": "OC(=O)CCC(F)(F)C(F)(F)C(F)(F)C(F)(F)F", "R": "1H,1H,2H,2H-perfluorohexyl"}, "equation": "R–COOH → RCOO* + ½ H₂", "notation": "* marks what is on the face, and a negative energy is downhill from the clean face and the gas. A tilt is from the face's normal, and the thickness runs from the clean face's highest atom to each molecule's highest, both other than H, and is averaged over the cell's molecules. The change of work function is that of the vacuum level over the face, against that under the slab.", "layers": [{"molecules_per_nm²": 3.74, "area_per_molecule_Å²": 26.8, "molecules_in_the_cell": 2, "k_points": "5×7", "energy_of_the_equation_per_molecule_eV": {"rev-vdW-DF2": -2.59, "r²SCAN+rVV10": -3.0, "optB88-vdW": -3.05, "BEEF-vdW": -2.49}, "energy_per_area_in_rev-vdW-DF2_eV_per_nm²": -9.7, "change_of_work_function_eV": {"rev-vdW-DF2": 2.15, "r²SCAN+rVV10": 2.26, "optB88-vdW": 2.21, "BEEF-vdW": 2.32}, "work_function_of_the_clean_slab_eV": {"rev-vdW-DF2": 3.2, "r²SCAN+rVV10": 2.8, "optB88-vdW": 3.2, "BEEF-vdW": 3.15}, "tilt_of_each_tail_degrees": [36, 35], "thickness_Å": 10.4, "gauche_bonds_within_the_cell's_tails": 0, "each_molecule's_bonds_to_the_face_Å": ["O–Ti 2.08, O–Ti 2.11", "O–Ti 2.06, O–Ti 2.07"], "packings_relaxed_with_the_potential": 78, "DFT's_other_packings_above_it_eV_per_molecule": [0.04, 0.08]}, {"molecules_per_nm²": 3.2, "area_per_molecule_Å²": 31.2, "molecules_in_the_cell": 2, "k_points": "5×6", "energy_of_the_equation_per_molecule_eV": {"rev-vdW-DF2": -2.6, "r²SCAN+rVV10": -3.01, "optB88-vdW": -3.04, "BEEF-vdW": -2.44}, "energy_per_area_in_rev-vdW-DF2_eV_per_nm²": -8.3, "change_of_work_function_eV": {"rev-vdW-DF2": 1.14, "r²SCAN+rVV10": 1.26, "optB88-vdW": 1.19, "BEEF-vdW": 1.28}, "work_function_of_the_clean_slab_eV": {"rev-vdW-DF2": 3.19, "r²SCAN+rVV10": 2.79, "optB88-vdW": 3.19, "BEEF-vdW": 3.15}, "tilt_of_each_tail_degrees": [51, 51], "thickness_Å": 9.2, "gauche_bonds_within_the_cell's_tails": 0, "each_molecule's_bonds_to_the_face_Å": ["O–Ti 2.08, O–Ti 2.09", "O–Ti 2.07, O–Ti 2.10"], "packings_relaxed_with_the_potential": 80, "DFT's_other_packings_above_it_eV_per_molecule": [0.0, 0.05]}, {"molecules_per_nm²": 2.8, "area_per_molecule_Å²": 35.7, "molecules_in_the_cell": 1, "k_points": "7×7", "energy_of_the_equation_per_molecule_eV": {"rev-vdW-DF2": -2.57, "r²SCAN+rVV10": -2.9, "optB88-vdW": -2.97, "BEEF-vdW": -2.47}, "energy_per_area_in_rev-vdW-DF2_eV_per_nm²": -7.2, "change_of_work_function_eV": {"rev-vdW-DF2": 0.74, "r²SCAN+rVV10": 0.84, "optB88-vdW": 0.77, "BEEF-vdW": 0.88}, "work_function_of_the_clean_slab_eV": {"rev-vdW-DF2": 3.2, "r²SCAN+rVV10": 2.8, "optB88-vdW": 3.2, "BEEF-vdW": 3.15}, "tilt_of_each_tail_degrees": [54], "thickness_Å": 9.2, "gauche_bonds_within_the_cell's_tails": 0, "each_molecule's_bonds_to_the_face_Å": ["O–Ti 2.06, O–Ti 2.11"], "packings_relaxed_with_the_potential": 79, "DFT's_other_packings_above_it_eV_per_molecule": [0.0, 0.05]}], "between_the_densities": {"molecules_per_nm²_with_the_lowest_energy_per_molecule": {"rev-vdW-DF2": 3.2, "r²SCAN+rVV10": 3.2, "optB88-vdW": 3.74, "BEEF-vdW": 3.74}, "one_density_is_within_0.05_eV_of_the_lowest_in_every_method": true, "energy_of_each_added_molecule_eV": {"from 2.80 to 3.20 per nm²": {"rev-vdW-DF2": -2.8, "r²SCAN+rVV10": -3.7, "optB88-vdW": -3.6, "BEEF-vdW": -2.2}, "from 3.20 to 3.74 per nm²": {"rev-vdW-DF2": -2.6, "r²SCAN+rVV10": -3.0, "optB88-vdW": -3.1, "BEEF-vdW": -2.8}}, "note": "An added molecule's energy is a small difference between two layers, which magnifies their errors several times."}, "structure_of_one_layer": {"molecules_per_nm²": 3.2, "cell_Å": [[-5.799, 7.456, 0.0], [-5.799, -3.314, 0.0], [0.0, 0.0, 36.0]], "atoms_Å": ["Ti -6.21 -1.24 1.00 held", "N -4.14 -0.83 1.00 held", "Ti -4.14 -0.83 3.11 held", "N -2.07 -0.41 3.11 held", "Ti -2.09 -0.42 5.23", "N 0.00 -0.00 5.25", "Ti -0.00 -0.00 7.24", "N -2.90 3.73 7.37", "Ti -4.56 1.24 1.00 held", "N -2.49 1.66 1.00 held", "Ti -2.49 1.66 3.11 held", "N -6.21 -1.24 3.11 held", "Ti -6.22 -1.25 5.23", "N -4.15 -0.83 5.26", "Ti -4.14 -0.82 7.38", "N -7.02 2.88 7.32", "Ti -9.53 4.56 1.00 held", "N -7.46 4.97 1.00 held", "Ti -7.46 4.97 3.11 held", "N -5.38 5.38 3.11 held", "Ti -5.38 5.39 5.23", "N -9.12 2.49 5.26", "Ti -9.10 2.49 7.38", "N -6.22 -1.24 7.38", "Ti -2.07 -0.41 1.00 held", "N 0.00 0.00 1.00 held", "Ti 0.00 0.00 3.11 held", "N -9.53 4.56 3.11 held", "Ti -9.51 4.57 5.23", "N -7.45 4.97 5.26", "Ti -7.46 4.96 7.38", "N -4.58 1.26 7.31", "Ti -7.04 2.90 1.00 held", "N -4.97 3.31 1.00 held", "Ti -4.97 3.31 3.11 held", "N -2.90 3.73 3.11 held", "Ti -2.90 3.73 5.23", "N -6.62 0.83 5.24", "Ti -6.63 0.82 7.23", "N -9.55 4.57 7.32", "Ti -5.38 5.38 1.00 held", "N -9.11 2.49 1.00 held", "Ti -9.11 2.49 3.11 held", "N -7.04 2.90 3.11 held", "Ti -7.06 2.91 5.22", "N -4.97 3.31 5.24", "Ti -4.97 3.32 7.23", "N -2.05 -0.43 7.33", "Ti -2.90 3.73 1.00 held", "N -6.63 0.83 1.00 held", "Ti -6.63 0.83 3.11 held", "N -4.56 1.24 3.11 held", "Ti -4.54 1.23 5.22", "N -2.48 1.66 5.26", "Ti -2.49 1.65 7.38", "N -5.38 5.38 7.37", "O -9.82 6.98 9.43", "C -9.32 8.01 10.00", "O -8.58 8.88 9.44", "C -9.76 8.24 11.43", "C -9.02 9.32 12.22", "C -7.76 8.80 12.87", "F -6.82 8.42 11.93", "F -8.05 7.67 13.63", "C -7.10 9.82 13.85", "F -8.00 10.11 14.83", "F -6.83 10.96 13.13", "C -5.79 9.39 14.58", "F -4.83 9.09 13.65", "F -6.05 8.28 15.33", "C -5.17 10.45 15.55", "F -4.02 9.94 16.04", "F -6.00 10.71 16.58", "F -4.89 11.60 14.90", "H -10.82 8.54 11.36", "H -9.77 7.27 11.95", "H -9.67 9.68 13.02", "H -8.76 10.17 11.57", "O -3.12 6.09 9.42", "C -2.55 7.07 10.02", "O -1.85 7.98 9.45", "C -2.82 7.15 11.50", "C -1.99 8.15 12.30", "C -0.73 7.56 12.90", "F 0.20 7.27 11.91", "F -0.98 6.37 13.55", "C -0.07 8.53 13.93", "F -0.99 8.78 14.91", "F 0.22 9.70 13.27", "C 1.25 8.08 14.62", "F 2.20 7.92 13.65", "F 1.03 6.89 15.26", "C 1.86 9.05 15.68", "F 2.97 8.47 16.21", "F 1.00 9.30 16.69", "F 2.23 10.22 15.11", "H -3.89 7.44 11.58", "H -2.77 6.14 11.92", "H -2.58 8.54 13.14", "H -1.70 9.01 11.67"]}, "run_times": ["rev-vdW-DF2 relaxation of a molecule in VASP, with the learned potential PET-MAD-S choosing the steps, 2 runs (23 atoms): 776 to 960 s each on 32 vCPUs (AMD EPYC).", "single points of a molecule in VASP, in rev-vdW-DF2, optB88-vdW, BEEF-vdW (23 atoms): 309 s on 32 vCPUs (AMD EPYC).", "single points of a molecule in VASP, in r²SCAN+rVV10 (23 atoms): 320 s on 32 vCPUs (AMD EPYC).", "rev-vdW-DF2 relaxation of a molecule in VASP, with the learned potential PET-MAD-S choosing the steps (2 atoms): 160 s on 8 vCPUs (AMD EPYC).", "single points of a molecule in VASP, in rev-vdW-DF2, optB88-vdW, BEEF-vdW (2 atoms): 206 s on 8 vCPUs (AMD EPYC).", "single points of a molecule in VASP, in r²SCAN+rVV10 (2 atoms): 183 s on 8 vCPUs (AMD EPYC).", "search over packings with the learned potential PET-MAD-S and D3, 2 runs (92 to 100 atoms): 358 to 429 s each on 32 vCPUs (AMD EPYC, Intel Xeon).", "rev-vdW-DF2 relaxation in VASP, with the learned potential PET-MAD-S choosing the steps, 11 runs (54 to 100 atoms): 1,212 to 12,756 s each on 32 vCPUs (AMD EPYC, Intel Xeon).", "rev-vdW-DF2 relaxation in VASP, with the learned potential PET-MAD-S choosing the steps, 7 runs (32 to 48 atoms): 966 to 2,034 s each on 16 vCPUs (AMD EPYC, Intel Xeon).", "single points in VASP, in rev-vdW-DF2, optB88-vdW, BEEF-vdW, 7 runs (54 to 100 atoms): 2,148 to 6,273 s each on 32 vCPUs (AMD EPYC, Intel Xeon).", "single points in VASP, in rev-vdW-DF2, optB88-vdW, BEEF-vdW, 5 runs (32 to 48 atoms): 2,906 to 4,263 s each on 16 vCPUs (AMD EPYC).", "single points in VASP, in r²SCAN+rVV10, 6 runs (32 to 100 atoms): 2,834 to 15,716 s each on 32 vCPUs (AMD EPYC).", "single points in VASP, in rev-vdW-DF2, with spin, 3 runs (54 to 100 atoms): 1,073 to 1,944 s each on 32 vCPUs (AMD EPYC, Intel Xeon).", "search over packings with the learned potential PET-MAD-S and D3 (54 atoms): 398 s on 16 vCPUs (AMD EPYC)."]}